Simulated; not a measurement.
{"series": "Adsorption of GaMe3 on H-ended Si", "what_changes": "the face", "about": "These values are gathered from the members' own records, and the series may have further members that aren't given here. A pair of members is compared in the methods that have both. The methods disagree on it if two put it in opposite orders, each by more than any stated margin, and it's otherwise too close to tell if one is within that margin. Signs are counted likewise. A percentage is null where the mean size is within the margin. Agreement between methods doesn't show that they're right.", "quantities": [{"quantity": "adsorption energy, in eV", "methods_and_checks": ["Plane-wave PAW DFT, with one adsorbate in a periodic slab's cell. A learned potential proposed the poses, r²SCAN+rVV10 relaxed the best, and the other functionals took its lowest structure, which they relaxed again on metals and left as it was elsewhere, so another form may be lower in them. Each value is for the lowest structure found in which the adsorbate stays whole, counted from the clean slab and the free adsorbate, and is negative for binding. A member that reacted in every start, or in effect in its lowest structure, is missing. Reactions weren't searched for and no barrier was calculated, so a member with no remark on a lower product may be only metastable too. Members can also differ in their cell, as each one's coverage shows, and unlike surfaces in their slab's thickness and in how fully they're ended."], "members": [{"member": "Si(100)-(2×1), with one H on each dimer atom", "note": "0.8 per nm²; Ga partly bonded to the surface's H at 2.09 Å; the search also met a lower product of a reaction, at -0.64 eV in r²SCAN+rVV10; its class is unchecked against measurements", "r²SCAN+rVV10": -0.47, "rev-vdW-DF2": -0.43, "RPBE-D3": -0.39, "HSE06-D3": -0.58, "ωB97M-V": -0.52}, {"member": "Si(110), with one H on each top Si atom", "note": "0.8 per nm²; no bond to the surface; its class is unchecked against measurements", "r²SCAN+rVV10": -0.41, "rev-vdW-DF2": -0.4, "RPBE-D3": -0.38, "HSE06-D3": -0.51, "ωB97M-V": -0.46}, {"member": "Si(111), with one H on each top Si atom", "note": "0.9 per nm²; Ga partly bonded to the surface's H at 2.17 Å; its class is unchecked against measurements", "r²SCAN+rVV10": -0.37, "rev-vdW-DF2": -0.38, "RPBE-D3": -0.36, "HSE06-D3": -0.5, "ωB97M-V": -0.4}], "agreement": {"margin": 0.05, "all methods": {"on_each_member's_sign": {"agree": 3, "disagree": 0}, "on_each_pair's_order": {"agree": 0, "disagree": 0, "too_close_to_tell": 3}}, "rev-vdW-DF2 against r²SCAN+rVV10": {"on_each_member's_sign": {"agree": 3, "disagree": 0}, "on_each_pair's_order": {"agree": 0, "disagree": 0, "too_close_to_tell": 3}, "mean_difference": 0.0133, "mean_absolute_difference_as_percent_of_the_mean_size": 4.8, "mean_absolute_difference_in_changes_between_members_as_percent_of_their_mean_size": 50.0}, "RPBE-D3 against r²SCAN+rVV10": {"on_each_member's_sign": {"agree": 3, "disagree": 0}, "on_each_pair's_order": {"agree": 0, "disagree": 0, "too_close_to_tell": 3}, "mean_difference": 0.04, "mean_absolute_difference_as_percent_of_the_mean_size": 9.6, "mean_absolute_difference_in_changes_between_members_as_percent_of_their_mean_size": 70.0}, "HSE06-D3 against r²SCAN+rVV10": {"on_each_member's_sign": {"agree": 3, "disagree": 0}, "on_each_pair's_order": {"agree": 2, "disagree": 0, "too_close_to_tell": 1}, "mean_difference": -0.113, "mean_absolute_difference_as_percent_of_the_mean_size": 27.2, "mean_absolute_difference_in_changes_between_members_as_percent_of_their_mean_size": 30.0}, "ωB97M-V against r²SCAN+rVV10": {"on_each_member's_sign": {"agree": 3, "disagree": 0}, "on_each_pair's_order": {"agree": 2, "disagree": 0, "too_close_to_tell": 1}, "mean_difference": -0.0433, "mean_absolute_difference_as_percent_of_the_mean_size": 10.4, "mean_absolute_difference_in_changes_between_members_as_percent_of_their_mean_size": 20.0}}}]}